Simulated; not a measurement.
{"material": "R-3m B₆P(01-12) on Pca2₁ ZrO₂(210)", "family": "junctions of semiconductors and insulators", "design": {"substrate": "ZrO2 Pca2_1", "film": "B6P", "fit": 1}, "method": "One abrupt interface between two stoichiometric slabs in vacuum, at 0 K, with the film strained to the substrate. Indices are on the axes of each space group's standard setting. Each crystal was relaxed beforehand in r²SCAN+rVV10 in VASP. The learned potential PET-MAD ranked its faces and endings, and with D3 chose the arrangement, and but for magnetic metals and some other magnets set the film's thinning and inner displacements and each slab's far face, which DFT holds as they are. r²SCAN+rVV10 in our DFT code (PAW, 480 eV, dipole correction) relaxed up to 6 Å on each side of the interface, and the same atoms of each slab alone, for up to three pairs of endings. The values are those of the pair with the highest work of separation less the cost of its two cuts, which is the potential's less what the bare slabs gain in DFT. Band edges are those of the unstrained bulk crystals in HSE06, plus any spin–orbit shift from r²SCAN in VASP, lined up by the atoms' potentials in each slab's middle, and followed to the interface along any field there.", "check_against_measurements": {"summary": "The valence offsets were compared with published measurements on 103 pairs, whatever face was measured, and the conduction offsets on 40, many of them derived from measured gaps. They were 0.91 and 0.93 eV off (root mean square). Half of the valence offsets were within 0.38 eV, but 19 missed by over 1 eV, and the worst by 3.9 eV. Sorted afterwards, those with a face that is said to be made neutral by a partly filled plane, or with a warning of a field, did no better than predicting no change, and those with a gap of over 6 eV were about 1.2 eV off. The work and the dipole are unchecked. About a fifth of the library was added after this comparison: most of its magnets, ordered alloys and semimetals, every crystal of over 24 atoms, and those with Pr, Nd or a noble gas.", "properties": {"valence offset": {"bar": "missed, with a mean error in a change of 0.92 eV, against a bar of 0.35 and 1.76 for predicting no change", "least_change_taken_as_resolved": "0.95 eV"}, "conduction offset": {"bar": "missed, with a mean error in a change of 0.70 eV, against a bar of 0.35 and 1.42 for predicting no change", "least_change_taken_as_resolved": "0.95 eV"}}}, "warnings": ["Nothing tests how far the two crystals would react in time, or whether this interface could be grown. Other faces, endings or oxygen contents can give very different values."], "substrate": {"formula": "ZrO2", "space_group": "Pca2_1", "lattice_lengths_A": [5.272, 5.064, 5.085], "face": "(210)", "cells_in_the_ending": 1, "outer_planes_before_relaxing": "ZrO, ZrO at 0.3 Å, O₃ at 0.7 Å, O₂ at 1.1 Å", "on_the_relaxed_bare_face": "each element's outermost atom lies at a depth of 0.0 Å for O and 0.7 Å for Zr", "hse06_gap_eV": 5.5, "r2scan_rvv10_gap_without_spin_orbit_coupling_eV": 4.39, "spin_orbit_coupling_included": true, "bare_ionisation_energy_eV": 7.57, "bare_electron_affinity_eV": 2.07}, "film": {"formula": "B6P", "space_group": "R-3m", "lattice_lengths_A": [5.972, 5.972, 11.814], "face": "(01-12)", "cells_in_the_ending": 1, "outer_planes_before_relaxing": "B₃, P at 0.7 Å, B₃ at 1.1 Å, B₃ at 1.7 Å", "on_the_relaxed_bare_face": "each element's outermost atom lies at a depth of 0.0 Å for B and 0.4 Å for P", "note": "The lattice lengths are the unstrained crystal's, and the bare levels the strained film's.", "hse06_gap_eV": 3.2, "r2scan_rvv10_gap_without_spin_orbit_coupling_eV": 2.64, "spin_orbit_coupling_included": false, "bare_ionisation_energy_eV": 6.21, "bare_electron_affinity_eV": 3.01}, "fit": "2 cells of B₆P(01-12) on 1 of ZrO₂(210), with [01-1-1] along [001], in 58.1 Å² and 236 atoms; the film is strained by −2.8% and −4.4% in the plane and +1.5% along its normal", "values": {"valence_offset_eV": 2.95, "conduction_offset_eV": 0.65, "work_of_separation_J_per_m2": 2.28, "shortest_distance_across_A": 1.44, "interface_dipole_eV": 1.59, "alignment": "staggered (type II), with the lower conduction edge in ZrO₂ and the higher valence edge in B₆P"}, "standard_errors": {}, "definitions": {"valence_offset_eV": "The film's valence edge less the substrate's.", "conduction_offset_eV": "The film's conduction edge less the substrate's.", "work_of_separation_J_per_m2": "The energy to part the interface into two relaxed slabs, with the film still strained.", "shortest_distance_across_A": "The shortest distance between an atom of the substrate and one of the film.", "interface_dipole_eV": "How far joining raises the film's levels against the substrate's, from where a common vacuum level puts them."}, "search": ["the learned potential PET-MAD, with D3's dispersion, relaxed 32 placings, and has a work of separation of 2.78 J/m² for this one", "ZrO₂ ends, before relaxing and in one cell of its face, in ZrO, ZrO at 0.3 Å, O₃ at 0.7 Å, O₂ at 1.1 Å", "B₆P ends, before relaxing and in one cell of its face, in B₃, P at 0.7 Å, B₃ at 1.1 Å, B₃ at 1.7 Å"], "other_endings": [], "bonding": "shortest distance across 1.44 Å (B–O, the film's atom first); contacts within 1.17 times their covalent radii and 0.7 Å of both atoms' shortest: B–O 6.9 per nm² at 1.44–1.51 Å, B–Zr 6.9 per nm² at 2.45–3.00 Å, P–Zr 3.4 per nm² at 2.57–2.61 Å", "structure": {"cell_A": [[5.085, 0.0, 0.0], [0.0, 11.418, 0.0], [0.0, 0.0, 51.2]], "symbols": "O Zr Zr O O O O O O Zr Zr O O Zr Zr O O O O O O Zr Zr O O Zr Zr O O O O O O Zr Zr O O Zr Zr O O O O O O Zr Zr O O Zr Zr O O O O O O Zr Zr O O Zr Zr O O O O O O Zr Zr O O Zr Zr O O O O O O Zr Zr O O Zr Zr O O O O O O Zr Zr O B B B P B B B B B B P B B B B B B P B B B B B B P B B B B B B P B B B B B B P B B B B B B P B B B B B B P B B B B B B P B B B B B B P B B B B B B P B B B B B B P B B B B B B P B B B B B B P B B B B B B P B B B B B B P B B B B B B P B B B B B B P B B B B B B P B B B B B B P B B B", "substrate_atoms": 96, "positions_from_the_learned_potential_A": [[0.91, 6.38, 6.78], [2.08, 5.04, 7.59], [0.16, 10.7, 7.43], [1.18, 0.81, 6.76], [1.36, 9.08, 7.57], [3.96, 8.96, 7.74], [0.93, 3.41, 7.75], [3.45, 3.36, 7.84], [3.49, 0.03, 8.15], [2.28, 1.73, 8.19], [0.13, 7.46, 8.3], [3.49, 6.18, 8.49], [0.96, 10.99, 9.25], [2.65, 9.58, 9.17], [4.88, 3.67, 9.45], [0.99, 5.55, 9.3], [1.15, 2.08, 9.88], [3.71, 1.99, 10.1], [1.34, 8.08, 10.0], [3.89, 8.02, 10.2], [3.23, 4.45, 10.51], [2.62, 6.39, 10.54], [5.04, 0.49, 10.84], [3.32, 10.7, 10.81], [0.66, 3.89, 11.54], [2.47, 2.77, 11.61], [0.02, 8.29, 11.88], [0.74, 10.19, 11.88], [1.27, 6.56, 12.19], [3.81, 6.48, 12.35], [1.27, 1.2, 12.37], [3.81, 1.11, 12.53], [3.25, 8.91, 12.82], [2.55, 10.82, 12.84], [0.01, 4.96, 13.13], [3.25, 3.83, 13.15], [0.71, 8.34, 13.92], [2.55, 7.21, 13.93], [0.01, 1.35, 14.22], [0.71, 3.26, 14.25], [1.27, 11.06, 14.53], [3.81, 10.97, 14.69], [1.27, 5.69, 14.71], [3.81, 5.61, 14.87], [3.25, 1.98, 15.15], [2.55, 3.9, 15.18], [0.01, 9.46, 15.47], [3.25, 8.33, 15.48], [0.71, 1.41, 16.25], [2.55, 0.28, 16.27], [0.01, 5.84, 16.56], [0.71, 7.75, 16.58], [1.27, 4.13, 16.87], [3.81, 4.04, 17.03], [1.27, 10.18, 17.05], [3.81, 10.1, 17.21], [3.25, 6.47, 17.49], [2.55, 8.39, 17.52], [0.01, 2.53, 17.81], [3.25, 1.4, 17.82], [0.71, 5.9, 18.59], [2.55, 4.77, 18.61], [0.01, 10.33, 18.9], [0.71, 0.83, 18.92], [1.27, 8.62, 19.2], [3.81, 8.54, 19.37], [1.27, 3.26, 19.38], [3.8, 3.23, 19.53], [3.32, 10.99, 19.93], [2.57, 1.45, 19.8], [5.06, 6.98, 20.12], [3.26, 5.85, 20.22], [0.81, 10.44, 20.92], [2.55, 9.22, 20.94], [0.05, 3.4, 21.14], [0.8, 5.29, 21.11], [1.3, 1.66, 21.6], [3.83, 1.77, 21.56], [1.2, 7.82, 21.68], [3.74, 7.5, 22.05], [3.56, 4.23, 22.56], [2.39, 5.96, 22.25], [5.07, 0.12, 22.42], [3.55, 10.04, 22.53], [0.91, 3.59, 23.14], [2.57, 2.42, 23.23], [5.05, 8.14, 23.56], [0.86, 9.98, 23.6], [0.84, 6.22, 23.57], [3.4, 6.05, 24.66], [1.16, 1.14, 24.57], [3.64, 0.78, 23.72], [3.51, 8.88, 24.9], [2.62, 10.67, 24.48], [4.9, 4.69, 24.44], [3.51, 3.13, 24.95], [0.71, 1.54, 44.44], [2.09, 2.36, 44.34], [2.09, 0.73, 44.34], [4.6, 4.39, 44.1], [0.64, 2.98, 43.56], [0.64, 0.11, 43.56], [3.16, 1.54, 43.24], [4.81, 1.54, 43.05], [2.2, 0.14, 42.74], [2.2, 2.94, 42.74], [3.27, 4.4, 42.37], [0.76, 0.63, 41.85], [0.76, 2.45, 41.85], [2.22, 1.54, 41.72], [4.0, 4.39, 40.64], [0.38, 11.02, 40.54], [0.38, 3.48, 40.54], [3.02, 1.54, 39.99], [4.02, 0.02, 39.6], [4.03, 3.05, 39.6], [1.41, 4.39, 39.32], [3.07, 4.39, 39.11], [0.46, 3.05, 38.83], [0.46, 0.03, 38.83], [1.45, 1.54, 38.45], [4.11, 3.48, 37.89], [4.1, 11.01, 37.89], [0.49, 4.4, 37.77], [2.22, 1.54, 36.71], [3.69, 2.45, 36.6], [3.69, 0.63, 36.59], [1.26, 4.4, 36.04], [2.25, 2.88, 35.65], [2.25, 0.2, 35.65], [4.72, 1.54, 35.37], [1.29, 1.54, 35.16], [3.77, 0.2, 34.88], [3.77, 2.88, 34.88], [4.76, 4.4, 34.5], [2.33, 0.63, 33.94], [2.33, 2.45, 33.94], [3.8, 1.54, 33.82], [0.44, 4.39, 32.76], [1.92, 11.01, 32.65], [1.92, 3.48, 32.65], [4.57, 1.54, 32.09], [0.47, 0.02, 31.7], [0.48, 3.05, 31.71], [2.95, 4.39, 31.42], [4.6, 4.39, 31.21], [2.0, 3.05, 30.93], [1.99, 0.03, 30.93], [2.99, 1.55, 30.55], [0.57, 3.48, 29.98], [0.56, 11.02, 30.01], [2.03, 4.4, 29.87], [3.81, 1.57, 28.84], [0.2, 2.45, 28.68], [0.19, 0.66, 28.74], [2.83, 4.38, 28.12], [3.85, 2.88, 27.73], [3.84, 0.18, 27.87], [1.22, 1.51, 27.47], [2.89, 1.51, 27.31], [0.26, 0.15, 27.06], [0.31, 2.86, 26.93], [1.33, 10.11, 26.7], [3.87, 0.54, 26.19], [3.95, 2.32, 26.06], [0.37, 1.37, 25.84], [0.71, 7.25, 44.44], [2.09, 8.07, 44.34], [2.09, 6.44, 44.34], [4.6, 10.1, 44.1], [0.64, 8.68, 43.56], [0.64, 5.82, 43.56], [3.16, 7.25, 43.24], [4.81, 7.25, 43.05], [2.2, 5.85, 42.74], [2.2, 8.65, 42.74], [3.27, 10.1, 42.37], [0.76, 6.33, 41.85], [0.76, 8.16, 41.85], [2.22, 7.25, 41.72], [4.0, 10.1, 40.64], [0.38, 5.31, 40.54], [0.38, 9.19, 40.54], [3.02, 7.25, 39.99], [4.02, 5.73, 39.6], [4.03, 8.76, 39.6], [1.41, 10.1, 39.32], [3.07, 10.1, 39.11], [0.46, 8.76, 38.83], [0.46, 5.74, 38.83], [1.45, 7.25, 38.45], [4.11, 9.19, 37.89], [4.1, 5.3, 37.89], [0.49, 10.1, 37.77], [2.22, 7.25, 36.71], [3.69, 8.16, 36.6], [3.69, 6.34, 36.59], [1.26, 10.1, 36.04], [2.25, 8.59, 35.65], [2.25, 5.91, 35.65], [4.72, 7.25, 35.37], [1.29, 7.25, 35.16], [3.77, 5.91, 34.88], [3.77, 8.59, 34.88], [4.76, 10.1, 34.5], [2.33, 6.34, 33.94], [2.33, 8.16, 33.94], [3.8, 7.25, 33.82], [0.44, 10.1, 32.76], [1.92, 5.31, 32.65], [1.92, 9.19, 32.65], [4.57, 7.25, 32.09], [0.47, 5.73, 31.7], [0.48, 8.76, 31.71], [2.95, 10.1, 31.42], [4.6, 10.1, 31.21], [2.0, 8.76, 30.93], [1.99, 5.74, 30.93], [2.99, 7.24, 30.54], [0.55, 9.18, 30.0], [0.55, 5.3, 29.97], [2.02, 10.1, 29.92], [3.76, 7.23, 28.79], [0.15, 8.13, 28.71], [0.14, 6.31, 28.64], [2.81, 10.12, 28.25], [3.79, 8.63, 27.82], [3.78, 5.9, 27.68], [1.17, 7.26, 27.42], [2.82, 7.28, 27.27], [0.23, 5.9, 26.87], [0.25, 8.65, 27.05], [1.33, 4.38, 26.51], [3.83, 6.5, 25.98], [3.88, 8.22, 26.13], [0.3, 7.38, 25.91]], "relaxed_positions_A": [[0.91, 6.38, 6.78], [2.08, 5.04, 7.59], [0.16, 10.7, 7.43], [1.18, 0.81, 6.76], [1.36, 9.08, 7.57], [3.96, 8.96, 7.74], [0.93, 3.41, 7.75], [3.45, 3.36, 7.84], [3.49, 0.03, 8.15], [2.28, 1.73, 8.19], [0.13, 7.46, 8.3], [3.49, 6.18, 8.49], [0.96, 10.99, 9.25], [2.65, 9.58, 9.17], [4.88, 3.67, 9.45], [0.99, 5.55, 9.3], [1.15, 2.08, 9.88], [3.71, 1.99, 10.1], [1.34, 8.08, 10.0], [3.89, 8.02, 10.2], [3.23, 4.45, 10.51], [2.62, 6.39, 10.54], [5.04, 0.49, 10.84], [3.32, 10.7, 10.81], [0.66, 3.89, 11.54], [2.47, 2.77, 11.61], [0.02, 8.29, 11.88], [0.74, 10.19, 11.88], [1.27, 6.56, 12.19], [3.81, 6.48, 12.35], [1.27, 1.2, 12.37], [3.81, 1.11, 12.53], [3.25, 8.91, 12.82], [2.55, 10.82, 12.84], [0.01, 4.96, 13.13], [3.25, 3.83, 13.15], [0.71, 8.34, 13.92], [2.55, 7.21, 13.93], [0.01, 1.35, 14.22], [0.71, 3.26, 14.25], [1.27, 11.06, 14.53], [3.81, 10.97, 14.69], [1.27, 5.69, 14.71], [3.81, 5.61, 14.87], [3.25, 1.98, 15.15], [2.55, 3.9, 15.18], [0.01, 9.46, 15.47], [3.25, 8.33, 15.48], [0.71, 1.41, 16.25], [2.55, 0.28, 16.27], [0.01, 5.84, 16.56], [0.71, 7.75, 16.58], [1.27, 4.13, 16.87], [3.81, 4.04, 17.03], [1.27, 10.18, 17.05], [3.81, 10.1, 17.21], [3.25, 6.47, 17.49], [2.55, 8.39, 17.52], [0.01, 2.53, 17.81], [3.25, 1.4, 17.82], [0.71, 5.9, 18.59], [2.55, 4.77, 18.61], [0.01, 10.33, 18.9], [0.71, 0.83, 18.92], [1.27, 8.62, 19.2], [3.81, 8.54, 19.37], [1.27, 3.26, 19.38], [3.81, 3.22, 19.52], [3.31, 10.99, 19.89], [2.57, 1.47, 19.84], [5.06, 6.98, 20.16], [3.27, 5.84, 20.2], [0.79, 10.43, 20.9], [2.54, 9.24, 20.94], [0.05, 3.4, 21.2], [0.82, 5.28, 21.09], [1.3, 1.66, 21.62], [3.82, 1.77, 21.57], [1.23, 7.81, 21.67], [3.76, 7.48, 22.04], [3.58, 4.23, 22.57], [2.4, 5.94, 22.26], [5.06, 0.11, 22.44], [3.52, 10.06, 22.51], [0.93, 3.63, 23.15], [2.58, 2.42, 23.3], [5.07, 8.14, 23.59], [0.84, 10.01, 23.6], [0.84, 6.22, 23.51], [3.38, 6.01, 24.72], [1.18, 1.18, 24.61], [3.66, 0.78, 23.74], [3.51, 8.86, 24.93], [2.64, 10.66, 24.52], [4.95, 4.73, 24.5], [3.55, 3.13, 24.98], [0.73, 1.53, 44.48], [2.12, 2.35, 44.39], [2.11, 0.71, 44.38], [4.62, 4.38, 44.15], [0.67, 2.96, 43.6], [0.66, 0.09, 43.61], [3.19, 1.53, 43.28], [4.83, 1.52, 43.1], [2.23, 0.13, 42.78], [2.22, 2.92, 42.78], [3.29, 4.38, 42.42], [0.78, 0.61, 41.89], [0.78, 2.44, 41.89], [2.25, 1.52, 41.77], [4.03, 4.38, 40.69], [0.4, 11.0, 40.58], [0.4, 3.46, 40.58], [3.05, 1.52, 40.03], [4.05, 0.01, 39.65], [4.05, 3.04, 39.65], [1.44, 4.38, 39.37], [3.09, 4.38, 39.15], [0.48, 3.04, 38.87], [0.48, 0.01, 38.87], [1.48, 1.52, 38.49], [4.13, 3.47, 37.93], [4.13, 11.0, 37.93], [0.52, 4.38, 37.81], [2.24, 1.52, 36.75], [3.72, 2.43, 36.64], [3.71, 0.61, 36.64], [1.28, 4.38, 36.08], [2.27, 2.86, 35.7], [2.28, 0.18, 35.7], [4.75, 1.52, 35.42], [1.32, 1.52, 35.2], [3.79, 0.18, 34.92], [3.79, 2.86, 34.92], [4.79, 4.38, 34.54], [2.36, 0.61, 33.98], [2.35, 2.43, 33.98], [3.83, 1.52, 33.86], [0.47, 4.38, 32.81], [1.94, 11.0, 32.69], [1.94, 3.47, 32.69], [4.59, 1.52, 32.13], [0.5, 0.01, 31.75], [0.5, 3.04, 31.75], [2.97, 4.38, 31.47], [4.63, 4.38, 31.25], [2.02, 3.04, 30.97], [2.02, 0.01, 30.97], [3.02, 1.53, 30.59], [0.59, 3.47, 30.03], [0.59, 11.0, 30.05], [2.06, 4.38, 29.92], [3.82, 1.55, 28.88], [0.2, 2.45, 28.72], [0.2, 0.64, 28.77], [2.84, 4.37, 28.16], [3.86, 2.87, 27.77], [3.85, 0.18, 27.89], [1.23, 1.5, 27.51], [2.9, 1.5, 27.34], [0.27, 0.13, 27.07], [0.31, 2.85, 26.97], [1.34, 10.1, 26.71], [3.88, 0.52, 26.2], [3.96, 2.3, 26.09], [0.39, 1.37, 25.88], [0.73, 7.24, 44.48], [2.12, 8.06, 44.39], [2.11, 6.42, 44.38], [4.62, 10.09, 44.15], [0.67, 8.67, 43.6], [0.66, 5.8, 43.61], [3.19, 7.24, 43.28], [4.83, 7.23, 43.1], [2.23, 5.84, 42.78], [2.22, 8.63, 42.78], [3.29, 10.09, 42.42], [0.78, 6.32, 41.89], [0.78, 8.15, 41.89], [2.25, 7.23, 41.77], [4.03, 10.09, 40.69], [0.4, 5.29, 40.58], [0.4, 9.17, 40.58], [3.05, 7.23, 40.03], [4.05, 5.72, 39.65], [4.05, 8.75, 39.65], [1.44, 10.09, 39.37], [3.09, 10.09, 39.15], [0.48, 8.75, 38.87], [0.48, 5.72, 38.87], [1.48, 7.23, 38.49], [4.13, 9.18, 37.93], [4.13, 5.29, 37.93], [0.52, 10.09, 37.81], [2.24, 7.23, 36.75], [3.72, 8.14, 36.64], [3.71, 6.32, 36.64], [1.28, 10.09, 36.08], [2.27, 8.57, 35.7], [2.28, 5.89, 35.7], [4.75, 7.23, 35.42], [1.32, 7.23, 35.2], [3.79, 5.89, 34.92], [3.79, 8.57, 34.92], [4.79, 10.09, 34.54], [2.36, 6.32, 33.98], [2.35, 8.14, 33.98], [3.83, 7.23, 33.86], [0.47, 10.09, 32.81], [1.94, 5.29, 32.69], [1.94, 9.18, 32.69], [4.59, 7.23, 32.13], [0.5, 5.72, 31.75], [0.5, 8.75, 31.75], [2.97, 10.09, 31.47], [4.63, 10.09, 31.25], [2.02, 8.75, 30.97], [2.02, 5.72, 30.97], [3.01, 7.23, 30.59], [0.58, 9.17, 30.04], [0.58, 5.28, 30.02], [2.05, 10.08, 29.96], [3.76, 7.23, 28.84], [0.16, 8.13, 28.74], [0.14, 6.3, 28.69], [2.83, 10.11, 28.28], [3.8, 8.62, 27.84], [3.78, 5.9, 27.74], [1.16, 7.24, 27.47], [2.82, 7.27, 27.33], [0.22, 5.88, 26.92], [0.25, 8.63, 27.06], [1.34, 4.37, 26.58], [3.81, 6.49, 26.03], [3.89, 8.2, 26.16], [0.28, 7.35, 25.92]], "largest_force_eV_per_A": 0.067}, "run_times": ["structure search with the learned potential PET-MAD and D3 (236 atoms): 820 s on 16 vCPUs (AMD EPYC).", "r²SCAN+rVV10 potentials and edges of a bulk crystal in our DFT code, 2 runs (12 to 14 atoms): 3 to 8 s each on 16 vCPUs (AMD EPYC, Intel Xeon).", "HSE06 band edges of a bulk crystal in our DFT code, 2 runs (12 to 14 atoms): 8 s each on 16 vCPUs (AMD EPYC).", "r²SCAN+rVV10 relaxation of a slab in our DFT code, 3 runs (96 to 236 atoms): 80 to 612 s each on 16 vCPUs (Intel Xeon).", "r²SCAN+rVV10 single point of a slab in our DFT code, 3 runs (96 to 236 atoms): 38 to 137 s each on 16 vCPUs (Intel Xeon)."]}